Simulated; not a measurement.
{"material": "I-42d ZnSnAs₂(101) on P6₃/m Si₃N₄(11-20)", "family": "junctions of semiconductors and insulators", "design": {"substrate": "Si3N4", "film": "ZnSnAs2", "fit": 1}, "method": "One abrupt interface between two stoichiometric slabs in vacuum, at 0 K, with the film strained to the substrate. Indices are on the axes of each space group's standard setting. Each crystal was relaxed beforehand in r²SCAN+rVV10 in VASP. The learned potential PET-MAD ranked its faces and endings, and with D3 chose the arrangement, and but for magnetic metals and some other magnets set the film's thinning and inner displacements and each slab's far face, which DFT holds as they are. r²SCAN+rVV10 in our DFT code (PAW, 480 eV, dipole correction) relaxed up to 6 Å on each side of the interface, and the same atoms of each slab alone, for up to three pairs of endings. The values are those of the pair with the highest work of separation less the cost of its two cuts, which is the potential's less what the bare slabs gain in DFT. Band edges are those of the unstrained bulk crystals in HSE06, plus any spin–orbit shift from r²SCAN in VASP, lined up by the atoms' potentials in each slab's middle, and followed to the interface along any field there.", "check_against_measurements": {"summary": "The valence offsets were compared with published measurements on 103 pairs, whatever face was measured, and the conduction offsets on 40, many of them derived from measured gaps. They were 0.91 and 0.93 eV off (root mean square). Half of the valence offsets were within 0.38 eV, but 19 missed by over 1 eV, and the worst by 3.9 eV. Sorted afterwards, those with a face that is said to be made neutral by a partly filled plane, or with a warning of a field, did no better than predicting no change, and those with a gap of over 6 eV were about 1.2 eV off. The work and the dipole are unchecked. About a fifth of the library was added after this comparison: most of its magnets, ordered alloys and semimetals, every crystal of over 24 atoms, and those with Pr, Nd or a noble gas.", "properties": {"valence offset": {"bar": "missed, with a mean error in a change of 0.92 eV, against a bar of 0.35 and 1.76 for predicting no change", "least_change_taken_as_resolved": "0.95 eV"}, "conduction offset": {"bar": "missed, with a mean error in a change of 0.70 eV, against a bar of 0.35 and 1.42 for predicting no change", "least_change_taken_as_resolved": "0.95 eV"}}}, "known_limit": "Our DFT code often warns that a k-mesh, which is shifted off Γ, lacks the crystal's symmetry. For 107 bulk crystals with that warning, the HSE06 gaps were within 0.1 eV of VASP's. Its effect on the slabs is untested.", "warnings": ["Nothing tests how far the two crystals would react in time, or whether this interface could be grown. Other faces, endings or oxygen contents can give very different values."], "caution": "Some of these results are doubtful; see the notes after them.", "substrate": {"formula": "Si3N4", "space_group": "P6_3/m", "lattice_lengths_A": [7.597, 7.597, 2.903], "face": "(11-20)", "cells_in_the_ending": 1, "outer_planes_before_relaxing": "N, Si₂N at 1.0 Å, N at 1.4 Å, SiN₂ at 2.4 Å (the cut goes through a plane of Si₂N₂, and leaves it partly filled, with N)", "on_the_relaxed_bare_face": "each element's outermost atom lies at a depth of 0.0 Å for N and 0.6 Å for Si", "hse06_gap_eV": 5.79, "r2scan_rvv10_gap_without_spin_orbit_coupling_eV": 4.97, "spin_orbit_coupling_included": false, "bare_ionisation_energy_eV": 10.05, "bare_electron_affinity_eV": 4.26}, "film": {"formula": "ZnSnAs2", "space_group": "I-42d", "lattice_lengths_A": [5.851, 5.851, 11.709], "face": "(101)", "cells_in_the_ending": 2, "outer_planes_before_relaxing": "Zn, As at 0.7 Å, Zn at 1.3 Å, As₂ at 1.8 Å", "on_the_relaxed_bare_face": "each element's outermost atom lies at a depth of 0.0 Å for As, 0.6 Å for Zn and 2.1 Å for Sn", "note": "The lattice lengths are the unstrained crystal's, and the bare levels the strained film's.", "hse06_gap_eV": 0.64, "r2scan_rvv10_gap_without_spin_orbit_coupling_eV": 0.35, "spin_orbit_coupling_included": true, "bare_ionisation_energy_eV": 5.03, "bare_electron_affinity_eV": 4.38}, "fit": "2 cells of ZnSnAs₂(101) on 2 of Si₃N₄(11-20), with [010] along [0001], in 76.4 Å² and 220 atoms; the film is strained by +0.5% and −0.8% in the plane and +0.3% along its normal", "values": {"valence_offset_eV": 2.74, "conduction_offset_eV": -2.4, "work_of_separation_J_per_m2": 1.48, "shortest_distance_across_A": 1.95, "interface_dipole_eV": -2.28, "alignment": "straddling (type I), with the lower conduction edge in ZnSnAs₂ and the higher valence edge in ZnSnAs₂"}, "standard_errors": {}, "definitions": {"valence_offset_eV": "The film's valence edge less the substrate's.", "conduction_offset_eV": "The film's conduction edge less the substrate's.", "work_of_separation_J_per_m2": "The energy to part the interface into two relaxed slabs, with the film still strained.", "shortest_distance_across_A": "The shortest distance between an atom of the substrate and one of the film.", "interface_dipole_eV": "How far joining raises the film's levels against the substrate's, from where a common vacuum level puts them."}, "search": ["the learned potential PET-MAD, with D3's dispersion, relaxed 32 placings of 2 pairs of endings, and has a work of separation of 1.54 J/m² for this one", "Si₃N₄ ends, before relaxing and in one cell of its face, in N, Si₂N at 1.0 Å, N at 1.4 Å, SiN₂ at 2.4 Å (the cut goes through a plane of Si₂N₂, and leaves it partly filled, with N)", "ZnSnAs₂(101) is made neutral by a partly filled outer plane, and ends, before relaxing and in 2 cells of its face, in Zn, As at 0.7 Å, Zn at 1.3 Å, As₂ at 1.8 Å"], "other_endings": ["in the same DFT with Si₃N₄ ending in Si₂N, N at 1.1 Å, N at 1.4 Å, SiN₂ at 2.3 Å (the cut goes through a plane of Si₂N₂, and leaves it partly filled, with Si₂N), which ranks 0.11 J/m² behind: valence offset +0.96 eV, conduction offset −4.19 eV, dipole −0.59 eV and work of separation 1.86 J/m², with a bare ionisation energy of 6.57 eV for Si₃N₄ and As–N nearest across (its joined cell's furthest atom, of As, moved 2.08 Å; less sure, for a field in a slab, next to no gap in the joined cell, states deep in a bare slab's gap, a rearranged joined cell, a rearranged bare slab and the start of a reaction or of mixing)"], "bonding": "shortest distance across 1.95 Å (As–N, the film's atom first); contacts within 1.17 times their covalent radii and 0.7 Å of both atoms' shortest: As–N 2.6 per nm² at 1.95 Å, Zn–N 1.3 per nm² at 1.97 Å, Sn–N 1.3 per nm² at 2.30 Å, Zn–Si 1.3 per nm² at 2.34 Å, As–Si 2.6 per nm² at 2.37–2.48 Å", "structure": {"cell_A": [[5.805, 0.0, 0.0], [0.0, 13.159, 0.0], [0.0, 0.0, 60.48]], "symbols": "N Si N Si N Si N N Si N N Si N Si Si N Si N N Si N N Si N N Si N Si Si N Si N N Si N N Si N N Si N Si Si N Si N N Si N N Si N N Si N Si Si N Si N N Si N N Si N Si N Si N N Si N Si N Si N N Si N N Si N Si Si N Si N N Si N N Si N N Si N Si Si N Si N N Si N N Si N N Si N Si Si N Si N N Si N N Si N N Si N Si Si N Si N N Si N N Si N Si N Si N Zn As Zn As As Sn Sn As As Sn Sn As As Zn Zn As As Zn Zn As As Sn Sn As As Sn Sn As As Zn Zn As As Zn Zn As As Sn Sn As As Sn Sn As As Zn Zn As As Zn Zn As As Sn Sn As As Sn Sn As As Zn Zn As As Zn Zn As As Sn Sn As As Sn Sn As As Zn As Zn", "substrate_atoms": 140, "positions_from_the_learned_potential_A": [[2.18, 8.69, 7.24], [0.72, 8.3, 7.82], [0.72, 6.36, 8.1], [2.18, 5.62, 8.52], [0.72, 2.19, 8.54], [2.18, 2.52, 9.21], [2.17, 4.36, 9.58], [0.72, 8.64, 9.66], [0.73, 10.05, 10.51], [2.18, 10.93, 10.71], [2.18, 2.01, 10.97], [0.73, 7.56, 10.95], [2.18, 6.65, 11.08], [2.18, 4.88, 11.18], [0.72, 1.58, 11.76], [0.72, 12.98, 11.99], [2.18, 12.09, 12.06], [0.73, 4.54, 12.03], [0.73, 8.87, 12.24], [2.18, 9.28, 13.2], [2.18, 10.97, 13.4], [0.73, 2.19, 13.4], [0.73, 3.91, 13.61], [2.18, 4.41, 14.42], [2.18, 8.55, 14.77], [0.73, 1.15, 14.78], [2.18, 0.2, 14.8], [2.18, 11.64, 14.99], [0.73, 8.1, 15.6], [0.73, 6.38, 15.79], [2.18, 5.43, 15.82], [0.73, 11.19, 15.83], [0.73, 2.17, 16.17], [2.18, 2.67, 16.98], [2.18, 4.39, 17.2], [0.73, 8.77, 17.2], [0.73, 10.49, 17.41], [2.18, 10.99, 18.22], [2.18, 1.97, 18.57], [0.73, 7.73, 18.57], [2.18, 6.78, 18.6], [2.18, 5.06, 18.79], [0.73, 1.52, 19.4], [0.73, 12.96, 19.59], [2.18, 12.01, 19.62], [0.73, 4.61, 19.62], [0.73, 8.75, 19.97], [2.18, 9.25, 20.78], [2.2, 10.97, 20.99], [0.73, 2.19, 20.99], [0.75, 3.88, 21.21], [2.17, 4.42, 22.0], [2.17, 8.59, 22.36], [0.73, 1.11, 22.34], [2.18, 0.19, 22.42], [2.22, 11.62, 22.58], [0.72, 8.14, 23.17], [0.71, 6.41, 23.28], [2.15, 5.45, 23.42], [0.76, 11.2, 23.39], [0.69, 2.2, 23.69], [2.14, 2.6, 24.64], [2.13, 4.32, 24.74], [0.72, 8.8, 24.74], [0.77, 10.53, 24.97], [2.25, 11.02, 25.75], [0.69, 7.7, 26.05], [2.09, 6.68, 25.78], [2.07, 5.03, 26.29], [0.67, 4.87, 27.29], [5.08, 8.69, 7.24], [3.63, 8.3, 7.82], [3.63, 6.36, 8.1], [5.08, 5.62, 8.52], [3.63, 2.19, 8.54], [5.08, 2.52, 9.21], [5.08, 4.36, 9.58], [3.63, 8.64, 9.66], [3.63, 10.05, 10.51], [5.08, 10.93, 10.71], [5.08, 2.01, 10.97], [3.63, 7.56, 10.95], [5.08, 6.65, 11.08], [5.08, 4.88, 11.18], [3.63, 1.58, 11.76], [3.63, 12.98, 11.99], [5.08, 12.09, 12.06], [3.63, 4.54, 12.03], [3.63, 8.87, 12.24], [5.08, 9.28, 13.2], [5.08, 10.97, 13.4], [3.63, 2.19, 13.4], [3.63, 3.91, 13.61], [5.08, 4.41, 14.42], [5.08, 8.55, 14.77], [3.63, 1.15, 14.78], [5.08, 0.2, 14.8], [5.08, 11.64, 14.99], [3.63, 8.1, 15.6], [3.63, 6.38, 15.79], [5.08, 5.43, 15.82], [3.63, 11.19, 15.83], [3.63, 2.17, 16.17], [5.08, 2.67, 16.98], [5.08, 4.39, 17.2], [3.63, 8.77, 17.2], [3.63, 10.49, 17.41], [5.08, 10.99, 18.22], [5.08, 1.97, 18.57], [3.63, 7.73, 18.57], [5.08, 6.78, 18.6], [5.08, 5.06, 18.79], [3.63, 1.52, 19.4], [3.63, 12.96, 19.59], [5.08, 12.01, 19.62], [3.63, 4.61, 19.62], [3.63, 8.75, 19.97], [5.08, 9.25, 20.78], [5.09, 10.96, 20.98], [3.63, 2.18, 21.0], [3.59, 3.88, 21.2], [5.06, 4.22, 22.22], [5.07, 8.58, 22.37], [3.63, 1.12, 22.36], [5.08, 0.19, 22.36], [5.11, 11.63, 22.56], [3.61, 8.17, 23.2], [3.6, 6.42, 23.31], [5.05, 5.56, 23.45], [3.68, 11.2, 23.42], [3.62, 2.18, 23.75], [5.05, 3.08, 23.87], [5.04, 4.49, 24.83], [3.61, 8.82, 24.8], [3.74, 10.55, 25.04], [5.18, 10.94, 25.85], [3.44, 7.72, 26.09], [4.96, 6.89, 26.25], [5.0, 5.13, 26.48], [3.49, 4.68, 27.23], [4.1, 4.35, 52.69], [5.75, 5.87, 53.24], [4.52, 7.53, 51.97], [2.49, 2.85, 51.88], [5.69, 9.68, 51.97], [1.15, 4.99, 51.1], [4.38, 11.49, 50.66], [5.74, 0.49, 50.64], [2.77, 6.96, 50.39], [4.05, 2.34, 49.81], [1.19, 8.94, 49.8], [5.51, 4.38, 48.98], [2.53, 11.02, 48.94], [4.09, 6.3, 48.44], [1.07, 12.99, 48.53], [2.46, 1.71, 47.81], [5.38, 8.29, 47.81], [1.16, 3.68, 47.17], [4.06, 10.26, 47.17], [2.61, 5.58, 46.63], [5.51, 12.16, 46.63], [1.16, 7.62, 45.85], [4.07, 1.05, 45.85], [5.65, 3.02, 45.19], [2.75, 9.6, 45.19], [4.07, 5.0, 44.54], [1.16, 11.57, 44.54], [5.51, 7.04, 43.76], [2.61, 0.46, 43.76], [4.06, 8.95, 43.22], [1.16, 2.37, 43.22], [2.47, 4.34, 42.57], [5.38, 10.92, 42.57], [1.16, 6.31, 41.92], [4.06, 12.89, 41.92], [2.61, 8.21, 41.38], [5.51, 1.63, 41.38], [1.16, 10.25, 40.6], [4.07, 3.67, 40.6], [5.65, 5.65, 39.95], [2.75, 12.23, 39.95], [4.07, 7.62, 39.29], [1.16, 1.05, 39.29], [5.51, 9.67, 38.51], [2.61, 3.09, 38.51], [4.06, 11.58, 37.98], [1.16, 5.0, 37.98], [2.47, 6.97, 37.32], [5.38, 0.39, 37.32], [1.16, 8.94, 36.67], [4.06, 2.36, 36.67], [2.61, 10.84, 36.13], [5.51, 4.26, 36.13], [1.16, 12.88, 35.36], [4.07, 6.3, 35.36], [5.65, 8.28, 34.7], [2.75, 1.7, 34.7], [4.07, 10.25, 34.04], [1.16, 3.67, 34.04], [5.51, 12.29, 33.27], [2.61, 5.72, 33.27], [4.06, 1.05, 32.73], [1.16, 7.63, 32.73], [2.41, 9.59, 32.16], [5.47, 2.97, 32.0], [1.25, 11.63, 31.52], [4.26, 5.0, 31.57], [2.56, 0.42, 30.89], [5.5, 6.93, 30.87], [1.2, 2.4, 29.86], [3.84, 8.87, 30.11], [5.39, 10.92, 29.87], [3.23, 4.22, 29.1], [4.01, 12.91, 28.84], [1.34, 6.12, 29.02], [5.3, 1.87, 27.95], [2.05, 8.55, 27.93], [0.09, 10.81, 27.63], [2.02, 12.26, 27.17], [1.46, 1.34, 26.51]], "relaxed_positions_A": [[2.18, 8.69, 7.24], [0.72, 8.3, 7.82], [0.72, 6.36, 8.1], [2.18, 5.62, 8.52], [0.72, 2.19, 8.54], [2.18, 2.52, 9.21], [2.17, 4.36, 9.58], [0.72, 8.64, 9.66], [0.73, 10.05, 10.51], [2.18, 10.93, 10.71], [2.18, 2.01, 10.97], [0.73, 7.56, 10.95], [2.18, 6.65, 11.08], [2.18, 4.88, 11.18], [0.72, 1.58, 11.76], [0.72, 12.98, 11.99], [2.18, 12.09, 12.06], [0.73, 4.54, 12.03], [0.73, 8.87, 12.24], [2.18, 9.28, 13.2], [2.18, 10.97, 13.4], [0.73, 2.19, 13.4], [0.73, 3.91, 13.61], [2.18, 4.41, 14.42], [2.18, 8.55, 14.77], [0.73, 1.15, 14.78], [2.18, 0.2, 14.8], [2.18, 11.64, 14.99], [0.73, 8.1, 15.6], [0.73, 6.38, 15.79], [2.18, 5.43, 15.82], [0.73, 11.19, 15.83], [0.73, 2.17, 16.17], [2.18, 2.67, 16.98], [2.18, 4.39, 17.2], [0.73, 8.77, 17.2], [0.73, 10.49, 17.41], [2.18, 10.99, 18.22], [2.18, 1.97, 18.57], [0.73, 7.73, 18.57], [2.18, 6.78, 18.6], [2.18, 5.06, 18.79], [0.73, 1.52, 19.4], [0.73, 12.96, 19.59], [2.18, 12.01, 19.62], [0.73, 4.61, 19.62], [0.73, 8.75, 19.97], [2.18, 9.25, 20.78], [2.2, 10.97, 20.99], [0.73, 2.19, 20.98], [0.75, 3.89, 21.22], [2.17, 4.43, 22.03], [2.17, 8.58, 22.35], [0.73, 1.11, 22.34], [2.18, 0.19, 22.4], [2.22, 11.62, 22.6], [0.71, 8.14, 23.16], [0.69, 6.4, 23.27], [2.15, 5.45, 23.49], [0.76, 11.2, 23.4], [0.68, 2.18, 23.69], [2.13, 2.55, 24.68], [2.11, 4.27, 24.76], [0.71, 8.8, 24.73], [0.78, 10.52, 25.0], [2.26, 11.02, 25.78], [0.67, 7.69, 26.04], [2.07, 6.63, 25.7], [2.04, 5.0, 26.32], [0.65, 4.88, 27.31], [5.08, 8.69, 7.24], [3.63, 8.3, 7.82], [3.63, 6.36, 8.1], [5.08, 5.62, 8.52], [3.63, 2.19, 8.54], [5.08, 2.52, 9.21], [5.08, 4.36, 9.58], [3.63, 8.64, 9.66], [3.63, 10.05, 10.51], [5.08, 10.93, 10.71], [5.08, 2.01, 10.97], [3.63, 7.56, 10.95], [5.08, 6.65, 11.08], [5.08, 4.88, 11.18], [3.63, 1.58, 11.76], [3.63, 12.98, 11.99], [5.08, 12.09, 12.06], [3.63, 4.54, 12.03], [3.63, 8.87, 12.24], [5.08, 9.28, 13.2], [5.08, 10.97, 13.4], [3.63, 2.19, 13.4], [3.63, 3.91, 13.61], [5.08, 4.41, 14.42], [5.08, 8.55, 14.77], [3.63, 1.15, 14.78], [5.08, 0.2, 14.8], [5.08, 11.64, 14.99], [3.63, 8.1, 15.6], [3.63, 6.38, 15.79], [5.08, 5.43, 15.82], [3.63, 11.19, 15.83], [3.63, 2.17, 16.17], [5.08, 2.67, 16.98], [5.08, 4.39, 17.2], [3.63, 8.77, 17.2], [3.63, 10.49, 17.41], [5.08, 10.99, 18.22], [5.08, 1.97, 18.57], [3.63, 7.73, 18.57], [5.08, 6.78, 18.6], [5.08, 5.06, 18.79], [3.63, 1.52, 19.4], [3.63, 12.96, 19.59], [5.08, 12.01, 19.62], [3.63, 4.61, 19.62], [3.63, 8.75, 19.97], [5.08, 9.25, 20.78], [5.1, 10.96, 20.98], [3.62, 2.19, 20.99], [3.58, 3.89, 21.22], [5.06, 4.22, 22.21], [5.06, 8.57, 22.35], [3.63, 1.11, 22.36], [5.08, 0.18, 22.34], [5.11, 11.62, 22.58], [3.61, 8.16, 23.21], [3.6, 6.42, 23.31], [5.04, 5.56, 23.46], [3.69, 11.19, 23.43], [3.62, 2.17, 23.74], [5.05, 3.06, 23.9], [5.03, 4.48, 24.83], [3.6, 8.82, 24.79], [3.74, 10.54, 25.07], [5.19, 10.93, 25.88], [3.38, 7.71, 26.09], [4.91, 6.87, 26.24], [4.98, 5.12, 26.5], [3.47, 4.64, 27.24], [4.27, 4.38, 52.8], [5.92, 5.9, 53.36], [4.69, 7.56, 52.08], [2.66, 2.88, 52.0], [5.86, 9.71, 52.08], [1.32, 5.02, 51.22], [4.56, 11.51, 50.77], [5.91, 0.52, 50.76], [2.94, 6.99, 50.5], [4.22, 2.37, 49.92], [1.36, 8.96, 49.92], [5.68, 4.41, 49.1], [2.7, 11.05, 49.05], [4.26, 6.33, 48.56], [1.24, 13.01, 48.64], [2.63, 1.74, 47.93], [5.55, 8.32, 47.93], [1.33, 3.71, 47.28], [4.23, 10.29, 47.28], [2.78, 5.61, 46.74], [5.68, 12.19, 46.74], [1.33, 7.65, 45.97], [4.24, 1.07, 45.97], [5.82, 3.05, 45.31], [2.92, 9.63, 45.31], [4.24, 5.02, 44.65], [1.33, 11.6, 44.65], [5.68, 7.06, 43.88], [2.78, 0.48, 43.88], [4.23, 8.97, 43.34], [1.33, 2.39, 43.34], [2.64, 4.36, 42.68], [5.55, 10.94, 42.68], [1.33, 6.34, 42.03], [4.23, 12.91, 42.03], [2.78, 8.24, 41.49], [5.68, 1.66, 41.49], [1.33, 10.28, 40.72], [4.24, 3.7, 40.72], [5.82, 5.68, 40.06], [2.92, 12.26, 40.06], [4.24, 7.65, 39.41], [1.33, 1.07, 39.41], [5.68, 9.69, 38.63], [2.78, 3.11, 38.63], [4.23, 11.6, 38.09], [1.33, 5.02, 38.09], [2.64, 6.99, 37.44], [5.55, 0.41, 37.44], [1.33, 8.96, 36.79], [4.23, 2.38, 36.79], [2.78, 10.87, 36.25], [5.68, 4.29, 36.25], [1.33, 12.91, 35.47], [4.24, 6.33, 35.47], [5.82, 8.31, 34.81], [2.92, 1.73, 34.81], [4.24, 10.28, 34.16], [1.33, 3.7, 34.16], [5.68, 12.32, 33.38], [2.78, 5.74, 33.38], [4.23, 1.07, 32.84], [1.33, 7.65, 32.84], [2.62, 9.61, 32.26], [5.65, 2.98, 32.1], [1.39, 11.62, 31.58], [4.51, 5.05, 31.81], [2.69, 0.46, 30.99], [5.69, 6.95, 31.04], [1.35, 2.45, 29.94], [3.91, 8.75, 30.12], [5.47, 10.88, 29.98], [3.28, 4.41, 29.16], [4.13, 12.89, 28.97], [1.34, 6.23, 29.04], [5.43, 1.88, 28.04], [1.89, 8.61, 27.85], [0.11, 10.83, 27.7], [2.09, 12.25, 27.28], [1.58, 1.33, 26.6]], "largest_force_eV_per_A": 0.048}, "notes_on_the_results": {"warnings": ["Alone, the slab of Si₃N₄ carries a field, by which its bare levels were moved 0.16 eV.", "Alone, the slab of Si₃N₄ has states deep in its gap, as a face that isn't fully reconstructed does. Its bare levels, the dipole and the work may therefore be far from a real surface's, and so may the line-up where the crystals hardly bond.", "ZnSnAs₂'s bare levels, and so the dipole, are those of its partly filled plane, and may be far from a real surface's. So may the line-up, where the crystals hardly bond.", "The joined cell has rearranged, moving an atom of Zn in ZnSnAs₂ by 1.3 Å, and another search could end elsewhere.", "Alone, the slab of ZnSnAs₂ has rearranged, moving an atom of Zn by 1.2 Å. Its bare levels are that slab's, and the work is measured against it."]}, "run_times": ["structure search with the learned potential PET-MAD and D3 (220 atoms): 642 s on 16 vCPUs (Intel Xeon).", "r²SCAN+rVV10 potentials and edges of a bulk crystal in our DFT code, 2 runs (8 to 14 atoms): 6 to 7 s each on 16 vCPUs (AMD EPYC).", "HSE06 band edges of a bulk crystal in our DFT code, 2 runs (8 to 14 atoms): 9 to 12 s each on 16 vCPUs (AMD EPYC).", "r²SCAN+rVV10 relaxation of a slab in our DFT code, 5 runs (80 to 220 atoms): 171 to 2,298 s each on 16 vCPUs (Intel Xeon).", "r²SCAN+rVV10 single point of a slab in our DFT code, 5 runs (80 to 220 atoms): 61 to 426 s each on 16 vCPUs (Intel Xeon)."]}